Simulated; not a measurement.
{"material": "P4₂/mnm MgF₂(110) on F-43m InSb(110)", "family": "junctions of semiconductors and insulators", "design": {"substrate": "InSb", "film": "MgF2", "fit": 1}, "method": "One abrupt interface between two stoichiometric slabs in vacuum, at 0 K, with the film strained to the substrate. Indices are on the axes of each space group's standard setting. Each crystal was relaxed beforehand in r²SCAN+rVV10 in VASP. The learned potential PET-MAD ranked its faces and endings, and with D3 chose the arrangement, and but for magnetic metals and some other magnets set the film's thinning and inner displacements and each slab's far face, which DFT holds as they are. r²SCAN+rVV10 in our DFT code (PAW, 480 eV, dipole correction) relaxed up to 6 Å on each side of the interface, and the same atoms of each slab alone, for up to three pairs of endings. The values are those of the pair with the highest work of separation less the cost of its two cuts, which is the potential's. Band edges are those of the unstrained bulk crystals in HSE06, plus any spin–orbit shift, lined up by the atoms' potentials in each slab's middle, and followed to the interface along any field there. The spin–orbit shifts of InSb are HSE06's own, on that build. They're how far the whole zone's edges move, against the mean potential, when the coupling is turned on.", "check_against_measurements": {"summary": "The valence offsets were compared with published measurements on 103 pairs, whatever face was measured, and the conduction offsets on 40, many of them derived from measured gaps. They were 0.91 and 0.93 eV off (root mean square). Half of the valence offsets were within 0.38 eV, but 19 missed by over 1 eV, and the worst by 3.9 eV. Sorted afterwards, those with a face that is said to be made neutral by a partly filled plane, or with a warning of a field, did no better than predicting no change, and those with a gap of over 6 eV were about 1.2 eV off. The work and the dipole are unchecked. About a fifth of the library was added after this comparison: most of its magnets, ordered alloys and semimetals, every crystal of over 24 atoms, and those with Pr, Nd or a noble gas.", "properties": {"valence offset": {"bar": "missed, with a mean error in a change of 0.92 eV, against a bar of 0.35 and 1.76 for predicting no change", "least_change_taken_as_resolved": "0.95 eV"}, "conduction offset": {"bar": "missed, with a mean error in a change of 0.70 eV, against a bar of 0.35 and 1.42 for predicting no change", "least_change_taken_as_resolved": "0.95 eV"}}}, "known_limit": "Our DFT code often warns that a k-mesh, which is shifted off Γ, lacks the crystal's symmetry. For 107 bulk crystals with that warning, the HSE06 gaps were within 0.1 eV of VASP's. Its effect on the slabs is untested.", "warnings": ["Nothing tests how far the two crystals would react in time, or whether this interface could be grown. Other faces, endings or oxygen contents can give very different values."], "caution": "Some of these results are doubtful; see the notes after them.", "substrate": {"formula": "InSb", "space_group": "F-43m", "lattice_lengths_A": [6.528, 6.528, 6.528], "face": "(110)", "cells_in_the_ending": 1, "outer_planes_before_relaxing": "InSb, InSb at 2.3 Å", "on_the_relaxed_bare_face": "each element's outermost atom lies at a depth of 0.0 Å for Sb and 0.8 Å for In", "hse06_gap_eV": 0.06, "r2scan_rvv10_gap_without_spin_orbit_coupling_eV": 0.09, "spin_orbit_coupling_included": true, "bare_ionisation_energy_eV": 4.58, "bare_electron_affinity_eV": 4.52}, "film": {"formula": "MgF2", "space_group": "P4_2/mnm", "lattice_lengths_A": [4.586, 4.586, 3.027], "face": "(110)", "cells_in_the_ending": 1, "outer_planes_before_relaxing": "F, Mg₂F₂ at 1.3 Å, F at 2.6 Å", "on_the_relaxed_bare_face": "each element's outermost atom lies at a depth of 0.0 Å for F and 1.1 Å for Mg", "note": "The lattice lengths are the unstrained crystal's, and the bare levels the strained film's.", "hse06_gap_eV": 9.63, "r2scan_rvv10_gap_without_spin_orbit_coupling_eV": 8.14, "spin_orbit_coupling_included": false, "bare_ionisation_energy_eV": 11.26, "bare_electron_affinity_eV": 1.62}, "fit": "3 cells of MgF₂(110) on 2 of InSb(110), with [1-10] along [001], in 60.3 Å² and 148 atoms; the film is strained by +1.7% and +0.6% in the plane and −0.4% along its normal", "values": {"valence_offset_eV": -6.34, "conduction_offset_eV": 3.22, "work_of_separation_J_per_m2": 0.56, "shortest_distance_across_A": 2.39, "interface_dipole_eV": 0.33, "alignment": "straddling (type I), with the lower conduction edge in InSb and the higher valence edge in InSb"}, "standard_errors": {}, "definitions": {"valence_offset_eV": "The film's valence edge less the substrate's.", "conduction_offset_eV": "The film's conduction edge less the substrate's.", "work_of_separation_J_per_m2": "The energy to part the interface into two relaxed slabs, with the film still strained.", "shortest_distance_across_A": "The shortest distance between an atom of the substrate and one of the film.", "interface_dipole_eV": "How far joining raises the film's levels against the substrate's, from where a common vacuum level puts them."}, "search": ["the learned potential PET-MAD, with D3's dispersion, relaxed 32 placings, and has a work of separation of 0.55 J/m² for this one", "InSb ends, before relaxing and in one cell of its face, in InSb, InSb at 2.3 Å", "MgF₂ ends, before relaxing and in one cell of its face, in F, Mg₂F₂ at 1.3 Å, F at 2.6 Å"], "other_endings": [], "bonding": "shortest distance across 2.39 Å (F–In, the film's atom first); contacts within 1.17 times their covalent radii and 0.7 Å of both atoms' shortest: Mg–Sb 1.7 per nm² at 2.96 Å", "structure": {"cell_A": [[0.0, 6.528, 0.0], [-9.231, 0.0, 0.0], [0.0, 0.0, 56.0]], "symbols": "In Sb In Sb In Sb In Sb In Sb In Sb In Sb In Sb In Sb In Sb In Sb In Sb In Sb In Sb In Sb In Sb In Sb In Sb In Sb In Sb F Mg Mg F F F F Mg Mg F F F F Mg Mg F F F F Mg Mg F F F F Mg Mg F F F F Mg Mg F F F F Mg Mg F F F F Mg Mg F F F F Mg Mg F F F F Mg Mg F F F F Mg Mg F F F F Mg Mg F F F F Mg Mg F F F F Mg Mg F F F F Mg Mg F F F F Mg Mg F F F F Mg Mg F F F F Mg Mg F F F", "substrate_atoms": 40, "positions_from_the_learned_potential_A": [[-2.31, 3.73, 8.04], [-4.62, 5.1, 7.22], [-4.61, 6.47, 9.72], [-2.3, 1.58, 9.82], [-2.31, 3.26, 12.09], [-4.62, 4.9, 12.09], [-4.62, 0.0, 14.4], [-2.31, 1.63, 14.4], [-2.31, 3.26, 16.71], [-4.62, 4.9, 16.71], [-4.62, 0.0, 19.02], [-2.31, 1.63, 19.02], [-2.31, 3.26, 21.32], [-4.62, 4.9, 21.32], [-4.62, 0.0, 23.63], [-2.31, 1.63, 23.63], [-2.32, 3.25, 25.93], [-4.63, 4.85, 25.89], [-4.52, 0.21, 27.97], [-2.31, 1.9, 28.36], [-6.93, 3.73, 8.04], [-9.23, 5.1, 7.22], [-9.22, 6.47, 9.72], [-6.92, 1.58, 9.82], [-6.92, 3.26, 12.09], [0.0, 4.9, 12.09], [0.0, 0.0, 14.4], [-6.92, 1.63, 14.4], [-6.92, 3.26, 16.71], [0.0, 4.9, 16.71], [0.0, 0.0, 19.02], [-6.92, 1.63, 19.02], [-6.92, 3.26, 21.32], [0.0, 4.9, 21.32], [0.0, 0.0, 23.63], [-6.92, 1.63, 23.63], [-6.93, 3.19, 26.03], [-0.0, 4.84, 25.89], [-0.1, 0.2, 27.97], [-6.92, 1.65, 28.36], [-6.92, 2.24, 48.78], [-6.92, 5.5, 47.4], [-8.46, 2.23, 47.64], [-8.46, 4.27, 47.6], [-8.46, 0.2, 47.6], [-6.92, 2.23, 46.25], [-6.92, 5.5, 45.49], [-6.92, 2.23, 44.28], [-8.46, 5.5, 44.2], [-8.46, 0.94, 44.24], [-8.46, 3.53, 44.25], [-6.92, 5.5, 42.96], [-6.92, 2.23, 42.27], [-6.92, 5.5, 41.0], [-8.46, 2.23, 41.0], [-8.46, 4.21, 41.0], [-8.46, 0.25, 41.0], [-6.92, 2.23, 39.73], [-6.92, 5.5, 39.04], [-6.92, 2.23, 37.77], [-8.46, 5.5, 37.77], [-8.46, 0.95, 37.77], [-8.46, 3.52, 37.77], [-6.92, 5.5, 36.5], [-6.92, 2.23, 35.81], [-6.92, 5.5, 34.54], [-8.45, 2.24, 34.55], [-8.46, 4.21, 34.53], [-8.46, 0.26, 34.51], [-6.92, 2.26, 33.23], [-6.92, 5.47, 32.58], [-6.92, 2.24, 31.26], [-8.44, 5.48, 31.26], [-8.5, 0.96, 31.3], [-8.51, 3.48, 31.2], [-6.92, 5.48, 30.07], [-0.77, 2.24, 48.78], [-0.76, 5.5, 47.4], [-2.31, 2.23, 47.64], [-2.3, 4.27, 47.6], [-2.3, 0.2, 47.6], [-0.77, 2.23, 46.25], [-0.77, 5.5, 45.49], [-0.77, 2.23, 44.28], [-2.3, 5.5, 44.2], [-2.3, 0.94, 44.24], [-2.3, 3.53, 44.25], [-0.77, 5.5, 42.96], [-0.77, 2.23, 42.27], [-0.77, 5.5, 41.0], [-2.3, 2.23, 41.0], [-2.3, 4.21, 41.0], [-2.3, 0.25, 41.0], [-0.77, 2.23, 39.73], [-0.77, 5.5, 39.04], [-0.77, 2.23, 37.77], [-2.3, 5.5, 37.77], [-2.3, 0.95, 37.77], [-2.3, 3.52, 37.77], [-0.77, 5.5, 36.5], [-0.77, 2.23, 35.81], [-0.77, 5.5, 34.52], [-2.3, 2.24, 34.58], [-2.3, 4.22, 34.52], [-2.31, 0.26, 34.5], [-0.77, 2.26, 33.29], [-0.77, 5.46, 32.52], [-0.79, 2.23, 31.38], [-2.31, 5.5, 31.2], [-2.3, 0.95, 31.38], [-2.31, 3.52, 31.27], [-0.7, 5.59, 29.93], [-3.85, 2.24, 48.78], [-3.84, 5.5, 47.4], [-5.38, 2.23, 47.64], [-5.38, 4.27, 47.6], [-5.38, 0.2, 47.6], [-3.85, 2.23, 46.25], [-3.84, 5.5, 45.49], [-3.84, 2.23, 44.28], [-5.38, 5.5, 44.2], [-5.38, 0.94, 44.24], [-5.38, 3.53, 44.25], [-3.84, 5.5, 42.96], [-3.84, 2.23, 42.27], [-3.84, 5.5, 41.0], [-5.38, 2.23, 41.0], [-5.38, 4.21, 41.0], [-5.38, 0.25, 41.0], [-3.84, 2.23, 39.73], [-3.84, 5.5, 39.04], [-3.84, 2.23, 37.77], [-5.38, 5.5, 37.77], [-5.38, 0.95, 37.77], [-5.38, 3.52, 37.77], [-3.84, 5.5, 36.5], [-3.84, 2.23, 35.81], [-3.84, 5.5, 34.52], [-5.39, 2.24, 34.55], [-5.38, 4.21, 34.53], [-5.38, 0.26, 34.51], [-3.84, 2.26, 33.29], [-3.84, 5.46, 32.52], [-3.83, 2.23, 31.38], [-5.41, 5.48, 31.26], [-5.34, 0.96, 31.29], [-5.33, 3.48, 31.2], [-3.91, 5.59, 29.93]], "relaxed_positions_A": [[-2.31, 3.73, 8.04], [-4.62, 5.1, 7.22], [-4.61, 6.47, 9.72], [-2.3, 1.58, 9.82], [-2.31, 3.26, 12.09], [-4.62, 4.9, 12.09], [-4.62, 0.0, 14.4], [-2.31, 1.63, 14.4], [-2.31, 3.26, 16.71], [-4.62, 4.9, 16.71], [-4.62, 0.0, 19.02], [-2.31, 1.63, 19.02], [-2.31, 3.26, 21.32], [-4.62, 4.9, 21.32], [-4.62, 0.0, 23.63], [-2.31, 1.63, 23.63], [-2.31, 3.26, 25.92], [-4.62, 4.85, 25.91], [-4.53, 0.23, 27.95], [-2.31, 1.9, 28.36], [-6.93, 3.73, 8.04], [-9.23, 5.1, 7.22], [-9.22, 6.47, 9.72], [-6.92, 1.58, 9.82], [-6.92, 3.26, 12.09], [0.0, 4.9, 12.09], [0.0, 0.0, 14.4], [-6.92, 1.63, 14.4], [-6.92, 3.26, 16.71], [0.0, 4.9, 16.71], [0.0, 0.0, 19.02], [-6.92, 1.63, 19.02], [-6.92, 3.26, 21.32], [0.0, 4.9, 21.32], [0.0, 0.0, 23.63], [-6.92, 1.63, 23.63], [-6.92, 3.2, 26.01], [0.0, 4.85, 25.91], [-0.08, 0.23, 27.95], [-6.92, 1.69, 28.37], [-6.92, 2.24, 48.78], [-6.92, 5.5, 47.4], [-8.46, 2.24, 47.65], [-8.46, 4.28, 47.6], [-8.46, 0.2, 47.61], [-6.92, 2.24, 46.25], [-6.92, 5.51, 45.49], [-6.92, 2.24, 44.29], [-8.46, 5.51, 44.21], [-8.46, 0.95, 44.25], [-8.46, 3.53, 44.25], [-6.92, 5.5, 42.97], [-6.92, 2.24, 42.28], [-6.92, 5.5, 41.01], [-8.46, 2.24, 41.01], [-8.46, 4.22, 41.01], [-8.46, 0.26, 41.01], [-6.92, 2.24, 39.74], [-6.92, 5.5, 39.05], [-6.92, 2.24, 37.78], [-8.46, 5.5, 37.78], [-8.46, 0.96, 37.78], [-8.46, 3.52, 37.78], [-6.92, 5.5, 36.51], [-6.92, 2.24, 35.82], [-6.92, 5.51, 34.54], [-8.45, 2.25, 34.55], [-8.46, 4.22, 34.55], [-8.46, 0.27, 34.53], [-6.92, 2.27, 33.25], [-6.92, 5.47, 32.59], [-6.92, 2.25, 31.27], [-8.44, 5.49, 31.25], [-8.5, 0.97, 31.32], [-8.5, 3.49, 31.23], [-6.92, 5.47, 30.06], [-0.77, 2.24, 48.78], [-0.76, 5.5, 47.4], [-2.31, 2.24, 47.65], [-2.3, 4.28, 47.6], [-2.3, 0.2, 47.61], [-0.77, 2.24, 46.25], [-0.77, 5.51, 45.49], [-0.77, 2.24, 44.29], [-2.31, 5.51, 44.21], [-2.3, 0.95, 44.25], [-2.3, 3.53, 44.25], [-0.77, 5.5, 42.97], [-0.77, 2.24, 42.28], [-0.77, 5.5, 41.01], [-2.31, 2.24, 41.01], [-2.31, 4.22, 41.01], [-2.31, 0.26, 41.01], [-0.77, 2.24, 39.74], [-0.77, 5.5, 39.05], [-0.77, 2.24, 37.78], [-2.31, 5.5, 37.78], [-2.31, 0.96, 37.78], [-2.31, 3.52, 37.78], [-0.77, 5.5, 36.51], [-0.77, 2.24, 35.82], [-0.77, 5.5, 34.51], [-2.31, 2.25, 34.57], [-2.31, 4.22, 34.55], [-2.31, 0.27, 34.52], [-0.77, 2.27, 33.3], [-0.77, 5.47, 32.53], [-0.79, 2.24, 31.37], [-2.31, 5.51, 31.19], [-2.3, 0.96, 31.41], [-2.31, 3.53, 31.31], [-0.71, 5.59, 29.95], [-3.85, 2.24, 48.78], [-3.84, 5.5, 47.4], [-5.38, 2.24, 47.65], [-5.38, 4.28, 47.6], [-5.38, 0.2, 47.61], [-3.85, 2.24, 46.25], [-3.84, 5.51, 45.49], [-3.84, 2.24, 44.29], [-5.38, 5.51, 44.21], [-5.38, 0.95, 44.25], [-5.38, 3.53, 44.25], [-3.84, 5.5, 42.97], [-3.84, 2.24, 42.28], [-3.84, 5.5, 41.01], [-5.38, 2.24, 41.01], [-5.38, 4.22, 41.01], [-5.38, 0.26, 41.01], [-3.84, 2.24, 39.74], [-3.84, 5.5, 39.05], [-3.84, 2.24, 37.78], [-5.38, 5.5, 37.78], [-5.38, 0.96, 37.78], [-5.38, 3.52, 37.78], [-3.84, 5.5, 36.51], [-3.84, 2.24, 35.82], [-3.84, 5.5, 34.51], [-5.39, 2.25, 34.55], [-5.38, 4.22, 34.55], [-5.38, 0.27, 34.53], [-3.84, 2.27, 33.3], [-3.84, 5.47, 32.53], [-3.82, 2.24, 31.37], [-5.4, 5.49, 31.25], [-5.34, 0.97, 31.32], [-5.34, 3.49, 31.23], [-3.9, 5.59, 29.95]], "largest_force_eV_per_A": 0.007}, "notes_on_the_results": {"warnings": ["Spin–orbit coupling may close or invert InSb's gap, so its edges may be out by a few tenths of an eV.", "The comparison with measurements had no search of the whole zone, and took every spin–orbit shift from r²SCAN, so it doesn't test how the edges of InSb are found here."]}, "run_times": ["structure search with the learned potential PET-MAD and D3 (148 atoms): 240 s on 16 vCPUs (AMD EPYC).", "r²SCAN+rVV10 potentials and edges of a bulk crystal in our DFT code, 2 runs (2 to 6 atoms): 3 to 5 s each on 16 vCPUs (AMD EPYC).", "HSE06 band edges of a bulk crystal in our DFT code, 2 runs (2 to 6 atoms): 5 to 6 s each on 16 vCPUs (AMD EPYC, Intel Xeon).", "r²SCAN+rVV10 relaxation of a slab in our DFT code, 3 runs (40 to 148 atoms): 54 to 657 s each on 16 vCPUs (AMD EPYC, Intel Xeon).", "r²SCAN+rVV10 single point of a slab in our DFT code, 3 runs (40 to 148 atoms): 19 to 174 s each on 16 vCPUs (AMD EPYC, Intel Xeon).", "HSE06 band edges of InSb, at listed points and over the zone, in our DFT code (2 atoms): 8 s on 16 vCPUs (AMD EPYC).", "HSE06 band edges of InSb over the zone, without and with spin–orbit coupling, each started from r²SCAN, in our DFT code (2 atoms): 74 s on 16 vCPUs (Intel Xeon).", "HSE06 band edges of MgF₂, at listed points and over the zone, in our DFT code (6 atoms): 9 s on 16 vCPUs (AMD EPYC)."]}